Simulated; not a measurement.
{"formula": "CdAu2Br4", "space_group": "I-42m", "property": "effective masses", "method": {"name": "r²SCAN+rVV10 without spin–orbit coupling or phonons, as the bare bands' conductivity masses, averaged over each edge's carriers at 300 K", "program": "The DFT code and BoltzTraP2 26.3.1"}, "notes": ["A carrier's mass is the harmonic mean over directions.", "The distance to the next band is the least at one k-point, among the states within 0.1 eV of the edge.", "Spin–orbit coupling on its heavy atoms can change the masses markedly.", "Spin–orbit coupling splits a degenerate valence top, and can make the holes' density-of-states mass lighter.", "The remaining notes are on the crystal's structure and ground state.", "With spin–orbit coupling a gap in r²SCAN+rVV10 is usually too narrow, so it needn't be nearer the real one than the gap without."], "caution": "Some of these results are doubtful; see the notes after them.", "values": {"electron_mass_mₑ": 0.22, "electron_masses_by_direction_mₑ": {"in the ab plane": 0.2, "along c": 0.25}, "electron_density_of_states_mass_mₑ": 0.21, "effective_density_of_conduction_states_at_300_K_per_cm3": 2.4e+18, "conduction_bottom_at": "Γ", "distance_to_the_next_conduction_band_eV": 2.69, "hole_mass_mₑ": 1.4, "hole_masses_by_direction_mₑ": {"in the ab plane": 1.2, "along c": 2.0}, "hole_density_of_states_mass_mₑ": 2.2, "effective_density_of_valence_states_at_300_K_per_cm3": 8.2e+19, "valence_top_at": "Γ", "distance_to_the_next_valence_band_eV": 0.0}, "structure": {"cell": {"a": 6.032, "c": 11.344}, "sites": [["Au", "4d", 0, 0.5, 0.25], ["Cd", "2a", 0, 0, 0], ["Br", "8i", 0.2703, 0.2703, 0.1111]], "relaxed_in": "r²SCAN+rVV10", "starting_structure": "a guess, made by putting other elements into a structure that a learned potential had relaxed, and scaling its cell"}, "ground_state": {"method": "r²SCAN+rVV10", "program": "dft", "energy_above_hull_meV_per_atom": 232, "magnetic_order": "none"}, "notes_on_the_results": {"notes": ["Two bands meet at the valence top, to within 5 meV.", "The gap of these bands, 0.80 eV, is well under HSE06's with spin–orbit coupling, 1.55, so a light band's mass is probably too light.", "The remaining notes are on the crystal's structure and ground state.", "In our tests on compounds of Rh, Ir, Pd, Pt or Au with oxygen or a halogen, so narrow a gap in r²SCAN+rVV10 was typically 45 to 65% narrower than HSE06's, which may itself be too wide."], "on_the_method": {"known_error": "These bands' gap is far from HSE06's, which our tests don't cover, and a light band's mass can then be off by a factor of two or more."}}, "run_times": {"this_property": ["r²SCAN+rVV10 single point with band energies, 2 runs (7 atoms, 5×5×5 k-mesh): 19 s (bands at 30 k-points) and 24 s (bands at 49 k-points) on 4 vCPUs (Intel Xeon).", "r²SCAN+rVV10 single point with band energies, 4 runs (7 atoms, 5×5×5 k-mesh): from 5 s (bands at 191 k-points) to 27 s (bands at 320 k-points) on 16 vCPUs, summing to 56 s.", "BoltzTraP2, band interpolation and Boltzmann transport (7 atoms, 4 bands, 402 irreducible k-points): 12 s on 4 vCPUs (AMD EPYC).", "Together these used 19 vCPU-minutes."]}}